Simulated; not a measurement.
{"material": "Fm-3m ThO₂(110) on P-4m2 AlInAs₂(001) [zincblende (100)]", "family": "junctions of semiconductors and insulators", "design": {"substrate": "AlInAs2", "film": "ThO2", "fit": 1}, "method": "One abrupt interface between two stoichiometric slabs in vacuum, at 0 K, with the film strained to the substrate. Indices are on the axes of each space group's standard setting. Each crystal was relaxed beforehand in r²SCAN+rVV10 in VASP. The learned potential PET-MAD ranked its faces and endings, and with D3 chose the arrangement, and but for magnetic metals and some other magnets set the film's thinning and inner displacements and each slab's far face, which DFT holds as they are. r²SCAN+rVV10 in our DFT code (PAW, 480 eV, dipole correction) relaxed up to 6 Å on each side of the interface, and the same atoms of each slab alone, for up to three pairs of endings. The values are those of the pair with the highest work of separation less the cost of its two cuts, which is the potential's less what the bare slabs gain in DFT. A further search with PET-MAD and D3 then tried AlInAs₂(001) with endings that keep alternate atoms of a plane, as on a chessboard. Its best pair of endings was relaxed in the same way, with its next if that was within 0.5 J/m², unless the potential put them over 1.5 J/m² behind the first search's best. They're ranked against single points of the first search's leading pair on that build, whose relaxed bare film they use where they share it. In that ranking the cuts' costs are from the bare slabs' DFT energies, with the potential's allowance for one face of a slab having relaxed more than the other. Any lead of under 0.4 J/m² then counts as a tie. Band edges are those of the unstrained bulk crystals in HSE06, plus any spin–orbit shift, lined up by the atoms' potentials in each slab's middle, and followed to the interface along any field there. The spin–orbit shifts of AlInAs₂ and ThO₂ are from r²SCAN in VASP.", "check_against_measurements": {"summary": "The valence offsets were compared with published measurements on 103 pairs, whatever face was measured, and the conduction offsets on 40, many of them derived from measured gaps. They were 0.91 and 0.93 eV off (root mean square). Half of the valence offsets were within 0.38 eV, but 19 missed by over 1 eV, and the worst by 3.9 eV. Sorted afterwards, those with a face that is said to be made neutral by a partly filled plane, or with a warning of a field, did no better than predicting no change, and those with a gap of over 6 eV were about 1.2 eV off. The work and the dipole are unchecked. About a fifth of the library was added after this comparison: most of its magnets, ordered alloys and semimetals, every crystal of over 24 atoms, and those with Pr, Nd or a noble gas.", "properties": {"valence offset": {"bar": "missed, with a mean error in a change of 0.92 eV, against a bar of 0.35 and 1.76 for predicting no change", "least_change_taken_as_resolved": "0.95 eV"}, "conduction offset": {"bar": "missed, with a mean error in a change of 0.70 eV, against a bar of 0.35 and 1.42 for predicting no change", "least_change_taken_as_resolved": "0.95 eV"}}}, "known_limit": "Our DFT code often warns that a k-mesh, which is shifted off Γ, lacks the crystal's symmetry. For 107 bulk crystals with that warning, the HSE06 gaps were within 0.1 eV of VASP's. Its effect on the slabs is untested.", "warnings": ["Under this face, AlInAs₂'s ordered cell has planes with unlike shares of In and Al, where a random alloy's are alike. So its bare levels and the values belong to this ordering and ending, and needn't be the alloy's.", "AlInAs₂ is a small ordered cell, which stands for a crystal whose mixed atoms are usually disordered. Its gap and band edges may differ from a random one's by a few tenths of an eV.", "Nothing tests how far the two crystals would react in time, or whether this interface could be grown. Other faces, endings or oxygen contents can give very different values."], "caution": "Some of these results are doubtful; see the notes after them.", "substrate": {"formula": "AlInAs2", "space_group": "P-4m2", "lattice_lengths_A": [4.14, 4.14, 5.898], "face": "(001)", "cells_in_the_ending": 2, "outer_planes_before_relaxing": "Al, As₂ at 1.3 Å, In₂ at 2.9 Å", "on_the_relaxed_bare_face": "each element's outermost atom lies at a depth of 0.0 Å for As, 0.0 Å for Al and 1.7 Å for In", "hse06_gap_eV": 1.4, "r2scan_rvv10_gap_without_spin_orbit_coupling_eV": 1.22, "spin_orbit_coupling_included": true, "bare_ionisation_energy_eV": 5.15, "bare_electron_affinity_eV": 3.76}, "film": {"formula": "ThO2", "space_group": "Fm-3m", "lattice_lengths_A": [5.59, 5.59, 5.59], "face": "(110)", "cells_in_the_ending": 1, "outer_planes_before_relaxing": "ThO₂, ThO₂ at 2.0 Å", "on_the_relaxed_bare_face": "each element's outermost atom lies at a depth of 0.0 Å for O and 0.1 Å for Th", "note": "The lattice lengths are the unstrained crystal's, and the bare levels the strained film's.", "hse06_gap_eV": 6.03, "r2scan_rvv10_gap_without_spin_orbit_coupling_eV": 4.88, "spin_orbit_coupling_included": true, "bare_ionisation_energy_eV": 6.04, "bare_electron_affinity_eV": 0.01}, "fit": "3 cells of ThO₂(110) on 4 of AlInAs₂(001), with [001] along [110], in 68.6 Å² and 154 atoms; the film is strained by +4.7% and −1.2% in the plane and −1.1% along its normal", "values": {"valence_offset_eV": -3.95, "conduction_offset_eV": 0.68, "work_of_separation_J_per_m2": 1.61, "shortest_distance_across_A": 1.82, "interface_dipole_eV": -3.07, "alignment": "straddling (type I), with the lower conduction edge in AlInAs₂ and the higher valence edge in AlInAs₂"}, "standard_errors": {"work_of_separation_J_per_m2": 0.24, "valence_offset_eV": 0.32, "conduction_offset_eV": 0.32, "interface_dipole_eV": 0.46, "shortest_distance_across_A": 0.17}, "definitions": {"valence_offset_eV": "The film's valence edge less the substrate's.", "conduction_offset_eV": "The film's conduction edge less the substrate's.", "work_of_separation_J_per_m2": "The energy to part the interface into two relaxed slabs, with the film still strained.", "shortest_distance_across_A": "The shortest distance between an atom of the substrate and one of the film.", "interface_dipole_eV": "How far joining raises the film's levels against the substrate's, from where a common vacuum level puts them.", "standard_errors": "Rough allowances for tied endings, a field in a slab, charge in r²SCAN's bands or a semimetal's gap on the k-mesh. They aren't statistical, and leave out the method's own error."}, "search": ["the learned potential PET-MAD, with D3's dispersion, relaxed 32 placings in its first search and 30 more in its further one, and has a work of separation of 1.59 J/m² for the reported placing", "AlInAs₂(001) is made neutral by a partly filled outer plane, and ends, before relaxing and in 2 cells of its face, in Al, As₂ at 1.3 Å, In₂ at 2.9 Å", "ThO₂ ends, before relaxing and in one cell of its face, in ThO₂, ThO₂ at 2.0 Å", "AlInAs₂'s indices are on its ordered cell's axes, and its (001) is the (100) face of its parent zincblende"], "other_endings": ["in the same functional, on the earlier build, with AlInAs₂ ending in In, As₂ at 1.6 Å, Al₂ at 2.9 Å, which ranks 0.33 J/m² behind: valence offset −3.31 eV, conduction offset +1.32 eV, dipole −2.15 eV and work of separation 1.13 J/m², with a bare ionisation energy of 4.90 eV for AlInAs₂ and O–In nearest across (its joined cell's furthest atom, of In, moved 0.94 Å; less sure, for a rearranged bare slab)", "in the potential alone with AlInAs₂ ending in As, In₂ at 1.6 Å, from a further search, which ranks 1.31 J/m² behind there; it didn't go on to DFT", "in the potential alone with AlInAs₂ ending in As, Al₂ at 1.3 Å, As₂ at 2.7 Å, from a further search, which ranks 1.33 J/m² behind there; it didn't go on to DFT"], "bonding": "shortest distance across 1.82 Å (O–Al, the film's atom first); contacts within 1.17 times their covalent radii and 0.7 Å of both atoms' shortest: O–Al 5.8 per nm² at 1.82–1.91 Å, Th–As 5.8 per nm² at 3.02–3.14 Å", "structure": {"cell_A": [[4.14, 4.14, 0.0], [-8.28, 8.28, 0.0], [0.0, 0.0, 56.0]], "symbols": "Al As As In In As As Al Al As As In In As As Al Al As As In In As As Al Al As As In In As As Al Al As As In In As As Al Al As As In In As As Al Al As As In In As As Al Al As As In In As As Al Th O O Th O O Th O O Th O O Th O O Th O O Th O O Th O O Th O O Th O O Th O O Th O O Th O O Th O O Th O O Th O O Th O O Th O O Th O O Th O O Th O O Th O O Th O O Th O O Th O O Th O O Th O O Th O O Th O O Th O O", "substrate_atoms": 64, "positions_from_the_learned_potential_A": [[-6.21, 10.35, 7.48], [2.07, 4.37, 7.46], [-2.07, 3.9, 7.46], [4.14, 4.14, 9.14], [-0.0, 4.14, 9.14], [0.0, 6.21, 10.76], [-0.0, 2.07, 10.76], [2.07, 2.07, 12.1], [2.07, 6.21, 12.1], [2.07, 4.14, 13.45], [-2.07, 4.14, 13.45], [0.0, 0.0, 15.05], [0.0, 4.14, 15.05], [0.0, 6.21, 16.65], [0.0, 2.07, 16.65], [2.07, 2.07, 18.0], [2.07, 6.21, 18.0], [2.07, 4.14, 19.34], [-2.07, 4.14, 19.34], [0.0, 0.0, 20.94], [0.0, 4.14, 20.94], [0.0, 6.21, 22.55], [0.0, 2.07, 22.55], [2.07, 2.07, 23.89], [2.07, 6.21, 23.89], [2.07, 4.14, 25.3], [-1.99, 4.14, 25.17], [-8.28, 8.28, 26.95], [-0.03, 4.22, 26.93], [-0.27, 6.42, 28.42], [-0.11, 2.13, 28.51], [-2.3, 2.54, 29.61], [-2.07, 6.21, 7.48], [-2.07, 8.51, 7.46], [-6.21, 8.04, 7.46], [-0.0, 8.28, 9.14], [-4.14, 8.28, 9.14], [-4.14, 10.35, 10.76], [-4.14, 6.21, 10.76], [-2.07, 6.21, 12.1], [-2.07, 10.35, 12.1], [-2.07, 8.28, 13.45], [-6.21, 8.28, 13.45], [-4.14, 4.14, 15.05], [-4.14, 8.28, 15.05], [-4.14, 10.35, 16.65], [-4.14, 6.21, 16.65], [-2.07, 6.21, 18.0], [-2.07, 10.35, 18.0], [-2.07, 8.28, 19.34], [-6.21, 8.28, 19.34], [-4.14, 4.14, 20.94], [-4.14, 8.28, 20.94], [-4.14, 10.35, 22.55], [-4.14, 6.21, 22.55], [-2.07, 6.21, 23.89], [-2.07, 10.35, 23.89], [-2.15, 8.28, 25.15], [-6.21, 8.29, 25.29], [-0.01, 8.21, 26.57], [-4.11, 8.28, 26.9], [-3.93, 10.33, 28.56], [-3.86, 6.01, 28.23], [-1.68, 9.82, 29.62], [-4.15, 12.32, 48.41], [-5.96, 7.77, 48.54], [-3.74, 9.99, 48.54], [-4.85, 8.87, 46.8], [-5.18, 11.3, 46.64], [-7.28, 9.2, 46.64], [-4.16, 12.32, 44.67], [-5.88, 7.84, 44.7], [-3.81, 9.91, 44.7], [-4.85, 8.87, 42.75], [-5.19, 11.29, 42.75], [-7.26, 9.22, 42.75], [-4.16, 12.32, 40.8], [-5.88, 7.84, 40.8], [-3.81, 9.91, 40.8], [-4.85, 8.87, 38.84], [-5.19, 11.29, 38.84], [-7.26, 9.22, 38.84], [-4.16, 12.32, 36.89], [-5.88, 7.84, 36.89], [-3.81, 9.91, 36.89], [-4.86, 8.87, 34.96], [-5.14, 11.25, 34.94], [-7.27, 9.27, 34.92], [-4.14, 12.36, 32.96], [-5.86, 7.81, 33.08], [-3.76, 9.84, 32.94], [-4.92, 9.01, 31.14], [2.97, 2.99, 31.29], [-7.11, 9.32, 31.28], [1.37, 6.8, 48.41], [-0.44, 2.25, 48.54], [1.78, 4.47, 48.54], [0.67, 3.35, 46.8], [0.34, 5.78, 46.64], [-1.76, 3.68, 46.64], [1.36, 6.8, 44.67], [-0.36, 2.32, 44.7], [1.71, 4.39, 44.7], [0.67, 3.35, 42.75], [0.33, 5.77, 42.75], [-1.74, 3.7, 42.75], [1.36, 6.8, 40.8], [-0.36, 2.32, 40.8], [1.71, 4.39, 40.8], [0.67, 3.35, 38.84], [0.33, 5.77, 38.84], [-1.74, 3.7, 38.84], [1.36, 6.8, 36.89], [-0.36, 2.32, 36.89], [1.71, 4.39, 36.89], [0.69, 3.37, 34.97], [0.3, 5.86, 34.92], [-1.75, 3.74, 34.9], [1.37, 6.81, 32.97], [-0.42, 2.42, 32.93], [1.69, 4.42, 33.17], [0.78, 3.35, 31.14], [1.2, 5.64, 30.94], [-1.75, 3.91, 30.73], [-1.39, 9.56, 48.41], [-3.2, 5.01, 48.54], [-0.98, 7.23, 48.54], [-2.09, 6.11, 46.8], [-2.42, 8.54, 46.64], [-4.52, 6.44, 46.64], [-1.4, 9.56, 44.67], [-3.12, 5.08, 44.7], [-1.05, 7.15, 44.7], [-2.09, 6.11, 42.75], [-2.43, 8.53, 42.75], [-4.5, 6.46, 42.75], [-1.4, 9.56, 40.8], [-3.12, 5.08, 40.8], [-1.05, 7.15, 40.8], [-2.09, 6.11, 38.84], [-2.43, 8.53, 38.84], [-4.5, 6.46, 38.84], [-1.4, 9.56, 36.89], [-3.12, 5.08, 36.89], [-1.05, 7.15, 36.89], [-2.08, 6.11, 34.91], [-2.41, 8.48, 34.88], [-4.49, 6.4, 34.92], [-1.39, 9.55, 32.99], [-3.18, 5.12, 32.83], [-1.06, 7.05, 32.74], [-2.32, 6.17, 30.85], [-2.38, 8.54, 30.75], [-4.81, 6.55, 30.97]], "relaxed_positions_A": [[-6.21, 10.35, 7.48], [2.07, 4.37, 7.46], [-2.07, 3.9, 7.46], [4.14, 4.14, 9.14], [-0.0, 4.14, 9.14], [0.0, 6.21, 10.76], [-0.0, 2.07, 10.76], [2.07, 2.07, 12.1], [2.07, 6.21, 12.1], [2.07, 4.14, 13.45], [-2.07, 4.14, 13.45], [0.0, 0.0, 15.05], [0.0, 4.14, 15.05], [0.0, 6.21, 16.65], [0.0, 2.07, 16.65], [2.07, 2.07, 18.0], [2.07, 6.21, 18.0], [2.07, 4.14, 19.34], [-2.07, 4.14, 19.34], [0.0, 0.0, 20.94], [0.0, 4.14, 20.94], [0.0, 6.21, 22.55], [0.0, 2.07, 22.55], [2.07, 2.07, 23.89], [2.07, 6.21, 23.89], [2.05, 4.14, 25.32], [-1.98, 4.13, 25.18], [-8.27, 8.27, 26.92], [-0.04, 4.2, 26.94], [-0.3, 6.44, 28.4], [-0.17, 2.1, 28.51], [-2.35, 2.53, 29.6], [-2.07, 6.21, 7.48], [-2.07, 8.51, 7.46], [-6.21, 8.04, 7.46], [-0.0, 8.28, 9.14], [-4.14, 8.28, 9.14], [-4.14, 10.35, 10.76], [-4.14, 6.21, 10.76], [-2.07, 6.21, 12.1], [-2.07, 10.35, 12.1], [-2.07, 8.28, 13.45], [-6.21, 8.28, 13.45], [-4.14, 4.14, 15.05], [-4.14, 8.28, 15.05], [-4.14, 10.35, 16.65], [-4.14, 6.21, 16.65], [-2.07, 6.21, 18.0], [-2.07, 10.35, 18.0], [-2.07, 8.28, 19.34], [-6.21, 8.28, 19.34], [-4.14, 4.14, 20.94], [-4.14, 8.28, 20.94], [-4.14, 10.35, 22.55], [-4.14, 6.21, 22.55], [-2.07, 6.21, 23.89], [-2.07, 10.35, 23.89], [-2.16, 8.28, 25.16], [-6.19, 8.29, 25.31], [-0.01, 8.24, 26.56], [-4.09, 8.29, 26.92], [-3.88, 10.34, 28.57], [-3.84, 6.01, 28.25], [-1.66, 9.8, 29.61], [-4.17, 12.31, 48.39], [-5.97, 7.76, 48.52], [-3.75, 9.98, 48.53], [-4.86, 8.87, 46.79], [-5.19, 11.29, 46.63], [-7.29, 9.19, 46.63], [-4.17, 12.32, 44.65], [-5.89, 7.83, 44.69], [-3.82, 9.91, 44.69], [-4.86, 8.87, 42.74], [-5.2, 11.28, 42.74], [-7.27, 9.21, 42.74], [-4.17, 12.32, 40.78], [-5.89, 7.83, 40.78], [-3.82, 9.9, 40.78], [-4.86, 8.87, 38.83], [-5.2, 11.28, 38.83], [-7.27, 9.21, 38.83], [-4.17, 12.32, 36.87], [-5.89, 7.83, 36.87], [-3.82, 9.9, 36.87], [-4.87, 8.86, 34.93], [-5.16, 11.25, 34.93], [-7.28, 9.25, 34.92], [-4.16, 12.34, 32.94], [-5.88, 7.8, 33.07], [-3.78, 9.82, 32.92], [-4.94, 9.0, 31.09], [2.96, 2.98, 31.27], [-7.13, 9.3, 31.25], [1.35, 6.79, 48.39], [-0.45, 2.24, 48.52], [1.77, 4.46, 48.53], [0.66, 3.35, 46.79], [0.32, 5.77, 46.63], [-1.77, 3.68, 46.63], [1.35, 6.8, 44.65], [-0.37, 2.31, 44.69], [1.7, 4.39, 44.69], [0.66, 3.35, 42.74], [0.32, 5.76, 42.74], [-1.75, 3.69, 42.74], [1.35, 6.8, 40.78], [-0.37, 2.31, 40.78], [1.7, 4.38, 40.78], [0.66, 3.35, 38.83], [0.32, 5.76, 38.83], [-1.75, 3.69, 38.83], [1.35, 6.8, 36.87], [-0.37, 2.31, 36.87], [1.7, 4.38, 36.87], [0.67, 3.36, 34.94], [0.29, 5.83, 34.92], [-1.76, 3.73, 34.91], [1.36, 6.8, 32.96], [-0.43, 2.4, 32.93], [1.67, 4.41, 33.14], [0.76, 3.33, 31.11], [1.11, 5.65, 30.94], [-1.78, 3.88, 30.76], [-1.41, 9.55, 48.39], [-3.21, 5.0, 48.52], [-0.99, 7.22, 48.53], [-2.1, 6.11, 46.79], [-2.43, 8.53, 46.63], [-4.53, 6.44, 46.63], [-1.41, 9.56, 44.65], [-3.13, 5.07, 44.69], [-1.06, 7.15, 44.69], [-2.1, 6.11, 42.74], [-2.44, 8.52, 42.74], [-4.51, 6.45, 42.74], [-1.41, 9.56, 40.78], [-3.13, 5.07, 40.78], [-1.06, 7.14, 40.78], [-2.1, 6.11, 38.83], [-2.44, 8.52, 38.83], [-4.51, 6.45, 38.83], [-1.41, 9.56, 36.87], [-3.13, 5.07, 36.87], [-1.06, 7.14, 36.87], [-2.1, 6.1, 34.9], [-2.42, 8.49, 34.89], [-4.49, 6.41, 34.93], [-1.41, 9.56, 32.96], [-3.17, 5.11, 32.85], [-1.06, 7.05, 32.76], [-2.25, 6.16, 30.85], [-2.35, 8.54, 30.78], [-4.8, 6.53, 30.98]], "largest_force_eV_per_A": 0.021}, "notes_on_the_results": {"warnings": ["AlInAs₂'s bare levels, and so the dipole, are those of its partly filled plane, and may be far from a real surface's. So may the line-up, where the crystals hardly bond.", "Alone, the slab of AlInAs₂ has rearranged, moving an atom of Al by 1.3 Å. Its bare levels are that slab's, and the work is measured against it.", "Another arrangement ties with the reported one, so its values could have come first.", "The comparison with measurements was made on an earlier build than this pair's runs, and wasn't repeated on theirs."]}, "run_times": ["structure search with the learned potential PET-MAD and D3 (154 atoms): 220 s on 16 vCPUs (AMD EPYC).", "r²SCAN+rVV10 potentials and edges of a bulk crystal in our DFT code, 2 runs (3 to 4 atoms): 4 s each on 16 vCPUs (AMD EPYC).", "HSE06 band edges of a bulk crystal in our DFT code, 2 runs (3 to 4 atoms): 6 to 7 s each on 16 vCPUs (AMD EPYC).", "r²SCAN+rVV10 relaxation of a slab in our DFT code, 3 runs (64 to 154 atoms): 104 to 619 s each on 16 vCPUs (AMD EPYC, Intel Xeon).", "r²SCAN+rVV10 single point of a slab in our DFT code, 3 runs (64 to 154 atoms): 36 to 263 s each on 16 vCPUs (AMD EPYC, Intel Xeon).", "structure search with the learned potential PET-MAD and D3 (154 atoms): 339 s on 16 vCPUs (AMD EPYC).", "r²SCAN+rVV10 single point of a slab in our DFT code, 2 runs (154 atoms): 151 to 223 s each on 16 vCPUs (AMD EPYC).", "r²SCAN+rVV10 single point of a slab in our DFT code, 3 runs (64 to 90 atoms): 76 to 114 s each on 8 vCPUs (AMD EPYC).", "potentials and band edges of a bulk crystal in our DFT code, in r²SCAN+rVV10, 2 runs (3 to 4 atoms): 7 to 8 s each on 16 vCPUs (AMD EPYC, Intel Xeon).", "r²SCAN+rVV10 relaxation of a slab in our DFT code (154 atoms): 423 s on 32 vCPUs (AMD EPYC).", "r²SCAN+rVV10 relaxation of a slab in our DFT code (64 atoms): 53 s on 16 vCPUs (AMD EPYC).", "energies of bare slabs, with their faces cut and relaxed, in the learned potential PET-MAD with D3 (64 atoms): 24 s on 4 vCPUs (AMD EPYC).", "HSE06 band edges of AlInAs₂, at listed points and over the zone, in our DFT code (4 atoms): 10 s on 16 vCPUs (AMD EPYC).", "HSE06 band edges of ThO₂, at listed points and over the zone, in our DFT code (3 atoms): 9 s on 16 vCPUs (Intel Xeon)."]}